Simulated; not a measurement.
{"material": "R-3m KYS₂(0001) on I-42d AgInS₂(101)", "family": "junctions of semiconductors and insulators", "design": {"substrate": "AgInS2", "film": "KYS2", "fit": 1}, "method": "One abrupt interface between two stoichiometric slabs in vacuum, at 0 K, with the film strained to the substrate. Indices are on the axes of each space group's standard setting. Each crystal was relaxed beforehand in r²SCAN+rVV10 in VASP. The learned potential PET-MAD ranked its faces and endings, and with D3 chose the arrangement, and but for magnetic metals and some other magnets set the film's thinning and inner displacements and each slab's far face, which DFT holds as they are. r²SCAN+rVV10 in our DFT code (PAW, 480 eV, dipole correction) relaxed up to 6 Å on each side of the interface, and the same atoms of each slab alone, for up to three pairs of endings. The values are those of the pair with the highest work of separation less the cost of its two cuts, which is the potential's less what the bare slabs gain in DFT. Band edges are those of the unstrained bulk crystals in HSE06, plus any spin–orbit shift from r²SCAN in VASP, lined up by the atoms' potentials in each slab's middle, and followed to the interface along any field there.", "check_against_measurements": {"summary": "The valence offsets were compared with published measurements on 103 pairs, whatever face was measured, and the conduction offsets on 40, many of them derived from measured gaps. They were 0.91 and 0.93 eV off (root mean square). Half of the valence offsets were within 0.38 eV, but 19 missed by over 1 eV, and the worst by 3.9 eV. Sorted afterwards, those with a face that is said to be made neutral by a partly filled plane, or with a warning of a field, did no better than predicting no change, and those with a gap of over 6 eV were about 1.2 eV off. The work and the dipole are unchecked. About a fifth of the library was added after this comparison: most of its magnets, ordered alloys and semimetals, every crystal of over 24 atoms, and those with Pr, Nd or a noble gas.", "properties": {"valence offset": {"bar": "missed, with a mean error in a change of 0.92 eV, against a bar of 0.35 and 1.76 for predicting no change", "least_change_taken_as_resolved": "0.95 eV"}, "conduction offset": {"bar": "missed, with a mean error in a change of 0.70 eV, against a bar of 0.35 and 1.42 for predicting no change", "least_change_taken_as_resolved": "0.95 eV"}}}, "known_limit": "Our DFT code often warns that a k-mesh, which is shifted off Γ, lacks the crystal's symmetry. For 107 bulk crystals with that warning, the HSE06 gaps were within 0.1 eV of VASP's. Its effect on the slabs is untested.", "warnings": ["Nothing tests how far the two crystals would react in time, or whether this interface could be grown. Other faces, endings or oxygen contents can give very different values."], "caution": "Some of these results are doubtful; see the notes after them.", "substrate": {"formula": "AgInS2", "space_group": "I-42d", "lattice_lengths_A": [5.877, 5.877, 11.228], "face": "(101)", "cells_in_the_ending": 1, "outer_planes_before_relaxing": "S, In at 0.6 Å, S at 1.2 Å, In at 1.9 Å", "on_the_relaxed_bare_face": "each element's outermost atom lies at a depth of 0.0 Å for S, 1.2 Å for In and 3.0 Å for Ag", "hse06_gap_eV": 1.45, "r2scan_rvv10_gap_without_spin_orbit_coupling_eV": 0.78, "spin_orbit_coupling_included": true, "bare_ionisation_energy_eV": 6.42, "bare_electron_affinity_eV": 4.97}, "film": {"formula": "KYS2", "space_group": "R-3m", "lattice_lengths_A": [4.027, 4.027, 21.817], "face": "(0001)", "cells_in_the_ending": 2, "outer_planes_before_relaxing": "K, S₂ at 2.2 Å", "on_the_relaxed_bare_face": "each element's outermost atom lies at a depth of 0.0 Å for K, 1.8 Å for S and 3.3 Å for Y", "note": "The lattice lengths are the unstrained crystal's, and the bare levels the strained film's.", "hse06_gap_eV": 3.25, "r2scan_rvv10_gap_without_spin_orbit_coupling_eV": 2.68, "spin_orbit_coupling_included": true, "bare_ionisation_energy_eV": 2.42, "bare_electron_affinity_eV": -0.83}, "fit": "8 cells of KYS₂(0001) on 3 of AgInS₂(101), with [1-100] along [11-1], in 111.7 Å² and 216 atoms; the film is strained by +1.1% and −1.7% in the plane and +0.3% along its normal", "values": {"valence_offset_eV": 1.29, "conduction_offset_eV": 3.08, "work_of_separation_J_per_m2": 0.26, "shortest_distance_across_A": 3.12, "interface_dipole_eV": -2.72, "alignment": "staggered (type II), with the lower conduction edge in AgInS₂ and the higher valence edge in KYS₂"}, "standard_errors": {"work_of_separation_J_per_m2": 0.01, "valence_offset_eV": 0.2, "conduction_offset_eV": 0.2, "interface_dipole_eV": 0.22, "shortest_distance_across_A": 0.02}, "definitions": {"valence_offset_eV": "The film's valence edge less the substrate's.", "conduction_offset_eV": "The film's conduction edge less the substrate's.", "work_of_separation_J_per_m2": "The energy to part the interface into two relaxed slabs, with the film still strained.", "shortest_distance_across_A": "The shortest distance between an atom of the substrate and one of the film.", "interface_dipole_eV": "How far joining raises the film's levels against the substrate's, from where a common vacuum level puts them.", "standard_errors": "Rough allowances for tied endings, a field in a slab, charge in r²SCAN's bands or a semimetal's gap on the k-mesh. They aren't statistical, and leave out the method's own error."}, "search": ["the learned potential PET-MAD, with D3's dispersion, relaxed 32 placings of 2 pairs of endings, and has a work of separation of 0.47 J/m² for this one", "AgInS₂ ends, before relaxing and in one cell of its face, in S, In at 0.6 Å, S at 1.2 Å, In at 1.9 Å", "KYS₂(0001) is made neutral by a partly filled outer plane, and ends, before relaxing and in 2 cells of its face, in K, S₂ at 2.2 Å"], "other_endings": ["in the same DFT with AgInS₂ ending in Ag, S at 0.7 Å, Ag at 1.3 Å, S at 2.0 Å, which ranks 0.02 J/m² behind: valence offset +1.31 eV, conduction offset +3.11 eV, dipole −2.53 eV and work of separation 0.24 J/m², with a bare ionisation energy of 6.26 eV for AgInS₂ and K–S nearest across (its joined cell's furthest atom, of Ag, moved 1.24 Å; less sure, for charge in r²SCAN's own bands and a rearranged joined cell)", "another pair of endings ties with the first, in this ranking or in the potential's alone, so its values could have come first"], "bonding": "shortest distance across 3.12 Å (K–S, the film's atom first); contacts within 1.17 times their covalent radii and 0.7 Å of both atoms' shortest: K–S 4.5 per nm² at 3.12–3.50 Å, K–In 0.9 per nm² at 3.91 Å", "structure": {"cell_A": [[-2.938, 6.336, 0.0], [-14.692, -6.336, 0.0], [0.0, 0.0, 61.44]], "symbols": "Ag S Ag S In S In S Ag S Ag S In S In S Ag S Ag S In S In S Ag S Ag S In S In S Ag S Ag S In S In S Ag S Ag S In S In S Ag S Ag S In S In S Ag S Ag S In S In S Ag S Ag S In S In S Ag S Ag S In S In S Ag S Ag S In S In S Ag S Ag S In S In S Ag S Ag S In S In S Ag S Ag S In S In S Ag S Ag S In S In S K S S Y Y S S K K S S Y Y S S K K S S Y Y S S K K S S Y Y S S K K S S Y Y S S K K S S Y Y S S K K S S Y Y S S K K S S Y Y S S K K S S Y Y S S K K S S Y Y S S K K S S Y Y S S K K S S Y Y S S K", "substrate_atoms": 120, "positions_from_the_learned_potential_A": [[-5.77, -0.43, 7.13], [-9.9, 1.02, 6.52], [-5.59, 2.36, 7.87], [-4.55, 4.72, 8.25], [-8.9, 0.43, 8.66], [-7.46, 2.31, 9.46], [-5.88, -2.05, 10.11], [-4.39, -0.17, 10.67], [-5.88, 1.77, 11.39], [-4.35, 3.7, 12.04], [-2.94, -0.72, 12.69], [-7.35, 1.24, 13.39], [-8.82, 3.13, 13.99], [-4.47, -1.28, 14.64], [-5.88, 0.65, 15.29], [-10.28, 2.54, 15.89], [-5.88, 4.5, 16.59], [-7.29, 0.09, 17.24], [-8.82, 2.01, 17.9], [-7.35, 3.96, 18.6], [-5.88, -0.48, 19.2], [-10.34, 1.45, 19.85], [-5.88, 3.37, 20.5], [-4.41, 5.27, 21.1], [-8.82, 0.89, 21.8], [-7.29, 2.81, 22.45], [-5.88, -1.6, 23.1], [-10.28, 0.35, 23.81], [-5.88, 2.25, 24.4], [-4.47, 4.17, 25.05], [-2.94, -0.24, 25.71], [-7.34, 1.64, 26.33], [-8.75, 3.62, 27.04], [-4.3, -0.77, 27.71], [-6.15, 0.87, 28.43], [-7.61, -3.25, 28.81], [-5.76, 4.94, 29.61], [-7.47, 0.57, 30.57], [-8.44, 2.72, 29.94], [-7.41, 4.38, 31.32], [-2.83, 5.9, 7.13], [-4.02, 1.02, 6.52], [-14.4, -3.98, 7.87], [-13.36, -1.62, 8.25], [-3.02, 0.43, 8.66], [-1.59, 2.31, 9.46], [-2.94, 4.29, 10.11], [-16.14, -0.17, 10.67], [-14.69, -4.56, 11.39], [-13.16, -2.64, 12.04], [-14.69, -0.72, 12.69], [-1.47, 1.24, 13.39], [-2.94, 3.13, 13.99], [-16.22, -1.28, 14.64], [-14.69, -5.69, 15.29], [-4.41, 2.54, 15.89], [-14.69, -1.84, 16.59], [-1.41, 0.09, 17.24], [-2.94, 2.01, 17.9], [-16.16, -2.37, 18.6], [-2.94, 5.86, 19.2], [-4.47, 1.45, 19.85], [-14.69, -2.96, 20.5], [-13.22, -1.07, 21.1], [-2.94, 0.89, 21.8], [-1.41, 2.81, 22.45], [-2.94, 4.74, 23.1], [-4.41, 0.35, 23.81], [-14.69, -4.09, 24.4], [-13.28, -2.16, 25.05], [-14.69, -0.24, 25.71], [-1.47, 1.65, 26.32], [-2.89, 3.66, 27.03], [-16.11, -0.72, 27.68], [-14.95, -5.31, 28.43], [-4.56, 2.88, 28.84], [-14.66, -1.35, 29.58], [-1.39, 0.34, 30.58], [-2.46, 2.43, 29.95], [-16.3, -2.08, 31.24], [-11.65, -0.43, 7.13], [-12.84, -5.32, 6.52], [-11.46, 2.36, 7.87], [-7.49, -1.62, 8.25], [-14.78, 0.43, 8.66], [-10.4, -4.02, 9.46], [-11.75, -2.05, 10.11], [-10.26, -0.17, 10.67], [-11.75, 1.77, 11.39], [-7.29, -2.64, 12.04], [-8.82, -0.72, 12.69], [-13.22, 1.24, 13.39], [-11.75, -3.2, 13.99], [-10.34, -1.28, 14.64], [-11.75, 0.65, 15.29], [-13.22, -3.79, 15.89], [-8.82, -1.84, 16.59], [-13.16, 0.09, 17.24], [-11.75, -4.33, 17.9], [-10.28, -2.37, 18.6], [-11.75, -0.48, 19.2], [-13.28, -4.89, 19.85], [-8.82, -2.96, 20.5], [-7.35, -1.07, 21.1], [-14.69, 0.89, 21.8], [-10.22, -3.53, 22.45], [-11.75, -1.6, 23.1], [-16.16, 0.35, 23.81], [-11.75, 2.25, 24.4], [-7.41, -2.16, 25.05], [-8.82, -0.24, 25.71], [-13.24, 1.66, 26.33], [-11.66, -2.62, 27.01], [-10.26, -0.64, 27.71], [-12.1, 1.06, 28.5], [-13.33, -3.34, 28.86], [-8.85, -1.25, 29.67], [-13.29, 0.41, 30.65], [-11.33, -3.72, 30.18], [-10.24, -2.07, 31.51], [-3.84, 3.66, 54.92], [-2.86, 1.6, 53.05], [-17.17, -0.79, 53.08], [-1.87, -0.48, 51.6], [-16.18, -2.9, 51.55], [-3.83, 3.74, 50.08], [-15.2, -5.0, 50.08], [-17.15, -0.75, 47.95], [-2.83, 1.63, 47.95], [-16.18, -2.87, 45.79], [-1.85, -0.49, 45.79], [-15.19, -4.97, 44.3], [-3.8, 3.74, 44.3], [-17.14, -0.75, 42.81], [-2.82, 1.63, 42.81], [-1.85, -0.49, 40.65], [-16.17, -2.86, 40.65], [-3.78, 3.75, 38.6], [-15.18, -4.93, 38.59], [-2.79, 1.64, 37.02], [-17.13, -0.7, 37.09], [-1.81, -0.44, 35.63], [-16.15, -2.79, 35.6], [-3.8, 3.94, 33.59], [-14.86, -1.09, 54.92], [-13.88, -3.15, 53.05], [-13.5, 0.8, 53.08], [-12.89, -5.24, 51.6], [-12.51, -1.31, 51.55], [-14.84, -1.01, 50.08], [-11.52, -3.42, 50.08], [-13.48, 0.83, 47.95], [-13.84, -3.13, 47.95], [-12.5, -1.28, 45.79], [-12.87, -5.24, 45.79], [-11.52, -3.39, 44.3], [-14.82, -1.01, 44.3], [-13.47, 0.84, 42.81], [-13.84, -3.12, 42.81], [-12.86, -5.24, 40.65], [-12.5, -1.28, 40.65], [-14.79, -1.01, 38.6], [-11.5, -3.35, 38.59], [-13.81, -3.12, 37.02], [-13.45, 0.87, 37.08], [-12.82, -5.21, 35.64], [-12.46, -1.23, 35.6], [-14.73, -0.9, 33.64], [-11.19, 0.49, 54.92], [-10.21, -1.57, 53.05], [-9.83, 2.38, 53.08], [-9.22, -3.65, 51.6], [-8.84, 0.27, 51.55], [-11.17, 0.57, 50.08], [-7.85, -1.84, 50.08], [-9.8, 2.42, 47.95], [-10.17, -1.54, 47.95], [-8.83, 0.3, 45.79], [-9.2, -3.66, 45.79], [-7.85, -1.81, 44.3], [-11.15, 0.57, 44.3], [-9.8, 2.42, 42.81], [-10.17, -1.54, 42.81], [-9.19, -3.65, 40.65], [-8.82, 0.31, 40.65], [-11.11, 0.57, 38.59], [-7.83, -1.78, 38.57], [-10.13, -1.55, 37.01], [-9.78, 2.44, 37.06], [-9.14, -3.65, 35.61], [-8.81, 0.34, 35.57], [-11.13, 0.57, 33.52], [-7.52, 2.08, 54.92], [-6.54, 0.02, 53.05], [-6.16, 3.96, 53.08], [-5.55, -2.07, 51.6], [-5.16, 1.85, 51.55], [-7.5, 2.16, 50.08], [-4.18, -0.25, 50.08], [-6.13, 4.0, 47.95], [-6.5, 0.04, 47.95], [-5.16, 1.89, 45.79], [-5.52, -2.07, 45.79], [-4.17, -0.22, 44.3], [-7.48, 2.15, 44.3], [-6.13, 4.01, 42.81], [-6.49, 0.05, 42.81], [-5.52, -2.07, 40.65], [-5.15, 1.89, 40.65], [-7.45, 2.15, 38.58], [-4.17, -0.18, 38.58], [-6.46, 0.04, 37.0], [-6.11, 4.04, 37.08], [-5.46, -2.06, 35.61], [-5.11, 1.95, 35.59], [-7.36, 2.12, 33.61]], "relaxed_positions_A": [[-5.77, -0.43, 7.13], [-9.9, 1.02, 6.52], [-5.59, 2.36, 7.87], [-4.55, 4.72, 8.25], [-8.9, 0.43, 8.66], [-7.46, 2.31, 9.46], [-5.88, -2.05, 10.11], [-4.39, -0.17, 10.67], [-5.88, 1.77, 11.39], [-4.35, 3.7, 12.04], [-2.94, -0.72, 12.69], [-7.35, 1.24, 13.39], [-8.82, 3.13, 13.99], [-4.47, -1.28, 14.64], [-5.88, 0.65, 15.29], [-10.28, 2.54, 15.89], [-5.88, 4.5, 16.59], [-7.29, 0.09, 17.24], [-8.82, 2.01, 17.9], [-7.35, 3.96, 18.6], [-5.88, -0.48, 19.2], [-10.34, 1.45, 19.85], [-5.88, 3.37, 20.5], [-4.41, 5.27, 21.1], [-8.82, 0.89, 21.8], [-7.29, 2.81, 22.45], [-5.88, -1.6, 23.1], [-10.28, 0.35, 23.81], [-5.88, 2.25, 24.4], [-4.47, 4.17, 25.05], [-2.94, -0.24, 25.71], [-7.35, 1.66, 26.32], [-8.85, 3.61, 27.08], [-4.28, -0.84, 27.69], [-6.09, 0.81, 28.39], [-7.64, -3.29, 28.88], [-5.78, 4.93, 29.66], [-7.44, 0.54, 30.51], [-8.41, 2.72, 29.93], [-7.45, 4.39, 31.36], [-2.83, 5.9, 7.13], [-4.02, 1.02, 6.52], [-14.4, -3.98, 7.87], [-13.36, -1.62, 8.25], [-3.02, 0.43, 8.66], [-1.59, 2.31, 9.46], [-2.94, 4.29, 10.11], [-16.14, -0.17, 10.67], [-14.69, -4.56, 11.39], [-13.16, -2.64, 12.04], [-14.69, -0.72, 12.69], [-1.47, 1.24, 13.39], [-2.94, 3.13, 13.99], [-16.22, -1.28, 14.64], [-14.69, -5.69, 15.29], [-4.41, 2.54, 15.89], [-14.69, -1.84, 16.59], [-1.41, 0.09, 17.24], [-2.94, 2.01, 17.9], [-16.16, -2.37, 18.6], [-2.94, 5.86, 19.2], [-4.47, 1.45, 19.85], [-14.69, -2.96, 20.5], [-13.22, -1.07, 21.1], [-2.94, 0.89, 21.8], [-1.41, 2.81, 22.45], [-2.94, 4.74, 23.1], [-4.41, 0.35, 23.81], [-14.69, -4.09, 24.4], [-13.28, -2.16, 25.05], [-14.69, -0.24, 25.71], [-1.48, 1.67, 26.31], [-2.97, 3.64, 27.07], [-16.1, -0.77, 27.65], [-14.9, -5.36, 28.39], [-4.57, 2.86, 28.9], [-14.69, -1.34, 29.61], [-1.35, 0.32, 30.55], [-2.43, 2.41, 29.97], [-16.33, -2.06, 31.26], [-11.65, -0.43, 7.13], [-12.84, -5.32, 6.52], [-11.46, 2.36, 7.87], [-7.49, -1.62, 8.25], [-14.78, 0.43, 8.66], [-10.4, -4.02, 9.46], [-11.75, -2.05, 10.11], [-10.26, -0.17, 10.67], [-11.75, 1.77, 11.39], [-7.29, -2.64, 12.04], [-8.82, -0.72, 12.69], [-13.22, 1.24, 13.39], [-11.75, -3.2, 13.99], [-10.34, -1.28, 14.64], [-11.75, 0.65, 15.29], [-13.22, -3.79, 15.89], [-8.82, -1.84, 16.59], [-13.16, 0.09, 17.24], [-11.75, -4.33, 17.9], [-10.28, -2.37, 18.6], [-11.75, -0.48, 19.2], [-13.28, -4.89, 19.85], [-8.82, -2.96, 20.5], [-7.35, -1.07, 21.1], [-14.69, 0.89, 21.8], [-10.22, -3.53, 22.45], [-11.75, -1.6, 23.1], [-16.16, 0.35, 23.81], [-11.75, 2.25, 24.4], [-7.41, -2.16, 25.05], [-8.82, -0.24, 25.71], [-13.24, 1.67, 26.31], [-11.73, -2.66, 27.04], [-10.24, -0.72, 27.69], [-12.04, 0.95, 28.44], [-13.35, -3.35, 28.91], [-8.89, -1.27, 29.71], [-13.28, 0.42, 30.58], [-11.37, -3.71, 30.29], [-10.3, -2.01, 31.57], [-3.84, 3.66, 54.97], [-2.86, 1.6, 53.1], [-17.17, -0.79, 53.13], [-1.87, -0.49, 51.65], [-16.18, -2.9, 51.6], [-3.82, 3.74, 50.13], [-15.19, -5.01, 50.13], [-17.15, -0.75, 48.0], [-2.82, 1.62, 48.0], [-16.17, -2.87, 45.84], [-1.85, -0.49, 45.84], [-15.19, -4.98, 44.35], [-3.8, 3.74, 44.35], [-17.14, -0.75, 42.86], [-2.82, 1.63, 42.86], [-1.84, -0.49, 40.7], [-16.17, -2.87, 40.7], [-3.78, 3.75, 38.58], [-15.17, -4.94, 38.57], [-2.79, 1.65, 37.04], [-17.12, -0.7, 37.09], [-1.8, -0.44, 35.63], [-16.14, -2.8, 35.59], [-3.79, 3.91, 33.65], [-14.86, -1.09, 54.97], [-13.88, -3.15, 53.1], [-13.5, 0.79, 53.13], [-12.89, -5.24, 51.65], [-12.51, -1.32, 51.6], [-14.84, -1.01, 50.13], [-11.52, -3.42, 50.13], [-13.47, 0.83, 48.0], [-13.84, -3.13, 48.0], [-12.5, -1.29, 45.84], [-12.87, -5.25, 45.84], [-11.51, -3.39, 44.35], [-14.82, -1.02, 44.35], [-13.47, 0.84, 42.86], [-13.83, -3.13, 42.86], [-12.86, -5.24, 40.7], [-12.49, -1.28, 40.7], [-14.79, -1.01, 38.57], [-11.5, -3.36, 38.56], [-13.81, -3.12, 37.04], [-13.45, 0.87, 37.08], [-12.82, -5.2, 35.6], [-12.45, -1.24, 35.59], [-14.72, -0.93, 33.68], [-11.19, 0.49, 54.97], [-10.2, -1.57, 53.1], [-9.82, 2.38, 53.13], [-9.22, -3.66, 51.65], [-8.83, 0.27, 51.6], [-11.17, 0.57, 50.13], [-7.84, -1.84, 50.13], [-9.8, 2.41, 48.0], [-10.17, -1.55, 48.0], [-8.83, 0.3, 45.84], [-9.19, -3.66, 45.84], [-7.84, -1.81, 44.35], [-11.15, 0.57, 44.35], [-9.79, 2.42, 42.86], [-10.16, -1.54, 42.86], [-9.19, -3.66, 40.7], [-8.82, 0.3, 40.7], [-11.11, 0.57, 38.56], [-7.82, -1.79, 38.54], [-10.13, -1.55, 37.02], [-9.77, 2.44, 37.05], [-9.14, -3.64, 35.59], [-8.8, 0.33, 35.56], [-11.13, 0.61, 33.58], [-7.51, 2.07, 54.97], [-6.53, 0.02, 53.1], [-6.15, 3.96, 53.13], [-5.54, -2.07, 51.65], [-5.16, 1.85, 51.6], [-7.49, 2.16, 50.13], [-4.17, -0.26, 50.13], [-6.13, 4.0, 48.0], [-6.49, 0.04, 48.0], [-5.15, 1.88, 45.84], [-5.52, -2.08, 45.84], [-4.17, -0.23, 44.35], [-7.47, 2.15, 44.35], [-6.12, 4.0, 42.86], [-6.49, 0.04, 42.86], [-5.51, -2.07, 40.7], [-5.15, 1.89, 40.7], [-7.45, 2.14, 38.55], [-4.16, -0.2, 38.56], [-6.45, 0.04, 37.01], [-6.11, 4.04, 37.08], [-5.46, -2.06, 35.58], [-5.09, 1.94, 35.58], [-7.34, 2.1, 33.64]], "largest_force_eV_per_A": 0.057}, "notes_on_the_results": {"warnings": ["KYS₂'s bare levels, and so the dipole, are those of its partly filled plane, and may be far from a real surface's. So may the line-up, where the crystals hardly bond.", "In r²SCAN's narrower gaps the two crystals' bands overlap, so charge that passes between them may make the offsets too small."]}, "run_times": ["structure search with the learned potential PET-MAD and D3 (216 atoms): 371 s on 16 vCPUs (AMD EPYC).", "r²SCAN+rVV10 potentials and edges of a bulk crystal in our DFT code, 2 runs (4 to 8 atoms): 7 to 8 s each on 16 vCPUs (AMD EPYC, Intel Xeon).", "HSE06 band edges of a bulk crystal in our DFT code, 2 runs (4 to 8 atoms): 9 to 20 s each on 16 vCPUs (AMD EPYC).", "r²SCAN+rVV10 relaxation of a slab in our DFT code, 5 runs (96 to 216 atoms): 66 to 936 s each on 16 vCPUs (AMD EPYC, Intel Xeon).", "r²SCAN+rVV10 single point of a slab in our DFT code, 2 runs (216 atoms): 271 to 399 s each on 60 vCPUs (Intel Xeon).", "r²SCAN+rVV10 single point of a slab in our DFT code, 3 runs (96 to 120 atoms): 72 to 104 s each on 16 vCPUs (AMD EPYC)."]}